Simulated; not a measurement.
{"material": "I-42m Cu₂HgGeS₄(001) on F-43m AlAs(100)", "family": "junctions of semiconductors and insulators", "design": {"substrate": "AlAs", "film": "Cu2HgGeS4", "fit": 1}, "method": "One abrupt interface between two stoichiometric slabs in vacuum, at 0 K, with the film strained to the substrate. Indices are on the axes of each space group's standard setting. Each crystal was relaxed beforehand in r²SCAN+rVV10 in VASP. The learned potential PET-MAD ranked its faces and endings, and with D3 chose the arrangement, and but for magnetic metals and some other magnets set the film's thinning and inner displacements and each slab's far face, which DFT holds as they are. r²SCAN+rVV10 in our DFT code (PAW, 480 eV, dipole correction) relaxed up to 6 Å on each side of the interface, and the same atoms of each slab alone, for up to three pairs of endings. The values are those of the pair with the highest work of separation less the cost of its two cuts, which is the potential's less what the bare slabs gain in DFT. Band edges are those of the unstrained bulk crystals in HSE06, plus any spin–orbit shift from r²SCAN in VASP, lined up by the atoms' potentials in each slab's middle, and followed to the interface along any field there.", "check_against_measurements": {"summary": "The valence offsets were compared with published measurements on 103 pairs, whatever face was measured, and the conduction offsets on 40, many of them derived from measured gaps. They were 0.91 and 0.93 eV off (root mean square). Half of the valence offsets were within 0.38 eV, but 19 missed by over 1 eV, and the worst by 3.9 eV. Sorted afterwards, those with a face that is said to be made neutral by a partly filled plane, or with a warning of a field, did no better than predicting no change, and those with a gap of over 6 eV were about 1.2 eV off. The work and the dipole are unchecked. About a fifth of the library was added after this comparison: most of its magnets, ordered alloys and semimetals, every crystal of over 24 atoms, and those with Pr, Nd or a noble gas.", "properties": {"valence offset": {"bar": "missed, with a mean error in a change of 0.92 eV, against a bar of 0.35 and 1.76 for predicting no change", "least_change_taken_as_resolved": "0.95 eV"}, "conduction offset": {"bar": "missed, with a mean error in a change of 0.70 eV, against a bar of 0.35 and 1.42 for predicting no change", "least_change_taken_as_resolved": "0.95 eV"}}}, "warnings": ["Spin–orbit coupling may close or invert Cu₂HgGeS₄'s gap, which these edges don't allow for, so they may be out by a few tenths of an eV.", "Nothing tests how far the two crystals would react in time, or whether this interface could be grown. Other faces, endings or oxygen contents can give very different values."], "caution": "Some of these results are doubtful; see the notes after them.", "substrate": {"formula": "AlAs", "space_group": "F-43m", "lattice_lengths_A": [5.667, 5.667, 5.667], "face": "(100)", "cells_in_the_ending": 2, "outer_planes_before_relaxing": "Al, As₂ at 1.4 Å, Al₂ at 2.8 Å", "on_the_relaxed_bare_face": "each element's outermost atom lies at a depth of 0.0 Å for As and 0.1 Å for Al", "hse06_gap_eV": 1.98, "r2scan_rvv10_gap_without_spin_orbit_coupling_eV": 1.76, "spin_orbit_coupling_included": true, "bare_ionisation_energy_eV": 5.73, "bare_electron_affinity_eV": 3.75}, "film": {"formula": "Cu2HgGeS4", "space_group": "I-42m", "lattice_lengths_A": [5.491, 5.491, 10.44], "face": "(001)", "cells_in_the_ending": 1, "outer_planes_before_relaxing": "Cu, S₂ at 1.2 Å, HgGe at 2.6 Å (the cut goes through a plane of Cu₂, and leaves it partly filled, with Cu)", "on_the_relaxed_bare_face": "each element's outermost atom lies at a depth of 0.0 Å for Cu, 0.1 Å for S, 1.4 Å for Hg and 1.5 Å for Ge", "note": "The lattice lengths are the unstrained crystal's, and the bare levels the strained film's.", "hse06_gap_eV": 1.08, "r2scan_rvv10_gap_without_spin_orbit_coupling_eV": 0.31, "spin_orbit_coupling_included": true, "bare_ionisation_energy_eV": 5.52, "bare_electron_affinity_eV": 4.43}, "fit": "1 cell of Cu₂HgGeS₄(001) on 2 of AlAs(100), with [100] along [001], in 32.1 Å² and 68 atoms; the film is strained by +3.2% and +3.2% in the plane and −4.4% along its normal", "values": {"valence_offset_eV": -0.84, "conduction_offset_eV": -1.74, "work_of_separation_J_per_m2": 1.45, "shortest_distance_across_A": 2.35, "interface_dipole_eV": -1.06, "alignment": "staggered (type II), with the lower conduction edge in Cu₂HgGeS₄ and the higher valence edge in AlAs"}, "standard_errors": {"valence_offset_eV": 0.2, "conduction_offset_eV": 0.2, "interface_dipole_eV": 0.2}, "definitions": {"valence_offset_eV": "The film's valence edge less the substrate's.", "conduction_offset_eV": "The film's conduction edge less the substrate's.", "work_of_separation_J_per_m2": "The energy to part the interface into two relaxed slabs, with the film still strained.", "shortest_distance_across_A": "The shortest distance between an atom of the substrate and one of the film.", "interface_dipole_eV": "How far joining raises the film's levels against the substrate's, from where a common vacuum level puts them.", "standard_errors": "Rough allowances for tied endings, a field in a slab, charge in r²SCAN's bands or a semimetal's gap on the k-mesh. They aren't statistical, and leave out the method's own error."}, "search": ["the learned potential PET-MAD, with D3's dispersion, relaxed 32 placings of 2 pairs of endings, and has a work of separation of 1.49 J/m² for this one", "AlAs(100) is made neutral by a partly filled outer plane, and ends, before relaxing and in 2 cells of its face, in Al, As₂ at 1.4 Å, Al₂ at 2.8 Å", "Cu₂HgGeS₄ ends, before relaxing and in one cell of its face, in Cu, S₂ at 1.2 Å, HgGe at 2.6 Å (the cut goes through a plane of Cu₂, and leaves it partly filled, with Cu)"], "other_endings": ["in the same DFT with AlAs ending in As, Al₂ at 1.4 Å, As₂ at 2.8 Å, which ranks 1.31 J/m² behind: valence offset +0.95 eV, conduction offset +0.05 eV, dipole −0.20 eV and work of separation 0.45 J/m², with a bare ionisation energy of 6.66 eV for AlAs and Cu–As nearest across (its joined cell's furthest atom, of Cu, moved 0.62 Å; less sure, for next to no gap in the joined cell and states deep in a bare slab's gap)"], "bonding": "shortest distance across 2.35 Å (Cu–As, the film's atom first); contacts within 1.17 times their covalent radii and 0.7 Å of both atoms' shortest: Cu–As 6.2 per nm² at 2.35 Å, S–Al 6.2 per nm² at 2.43–2.44 Å", "structure": {"cell_A": [[4.007, 4.007, 0.0], [-4.007, 4.007, 0.0], [0.0, 0.0, 56.0]], "symbols": "Al As As Al Al As As Al Al As As Al Al As As Al Al As As Al Al As As Al Al As As Al Cu S S Hg Ge S S Cu Cu S S Hg Ge S S Cu Cu S S Hg Ge S S Cu Cu S S Hg Ge S S Cu Cu S S Hg Ge S S Cu", "substrate_atoms": 28, "positions_from_the_learned_potential_A": [[-2.0, 6.01, 7.0], [-2.0, 3.73, 6.82], [2.0, 4.29, 6.82], [0.0, 8.01, 8.29], [-0.0, 4.0, 8.29], [-0.02, 6.01, 9.74], [0.01, 2.0, 9.74], [-2.0, 6.01, 11.16], [2.0, 6.01, 11.16], [-2.0, 4.01, 12.57], [2.0, 4.01, 12.57], [-0.0, 0.0, 13.99], [0.0, 4.01, 13.99], [-0.0, 6.01, 15.41], [0.0, 2.0, 15.41], [-2.0, 6.01, 16.82], [-2.0, 2.0, 16.82], [-2.0, 4.01, 18.24], [2.0, 4.01, 18.24], [0.0, 0.0, 19.66], [0.0, 4.01, 19.67], [0.02, 6.02, 21.06], [-0.01, 2.0, 21.06], [2.01, 2.01, 22.45], [-2.0, 2.0, 22.52], [-2.09, 4.05, 23.88], [2.09, 3.97, 23.88], [0.0, 4.01, 25.02], [-0.01, 8.0, 49.18], [1.88, 4.25, 49.08], [-1.91, 3.74, 49.09], [-2.0, 5.99, 47.81], [1.99, 6.0, 47.66], [0.18, 6.0, 46.31], [-0.2, 1.99, 46.32], [-0.01, 3.99, 45.2], [4.0, 4.0, 45.21], [-2.01, 4.2, 44.08], [2.0, 3.79, 44.08], [2.0, 6.0, 42.71], [-2.01, 6.0, 42.72], [0.2, 2.0, 41.34], [-0.21, 6.0, 41.35], [-0.01, 8.0, 40.22], [-0.01, 4.0, 40.22], [1.99, 4.2, 39.09], [-2.01, 3.79, 39.1], [-2.01, 6.0, 37.72], [2.0, 6.0, 37.73], [0.2, 6.0, 36.36], [-0.21, 1.99, 36.36], [-0.01, 4.0, 35.23], [-0.01, 8.01, 35.23], [-2.01, 4.2, 34.1], [2.0, 3.79, 34.11], [2.0, 6.0, 32.74], [-2.01, 6.0, 32.74], [0.2, 2.0, 31.37], [-0.21, 6.0, 31.37], [-0.01, 8.01, 30.28], [-0.0, 4.0, 30.25], [2.01, 4.24, 29.12], [-2.02, 3.76, 29.12], [-2.0, 6.0, 27.92], [2.0, 6.0, 27.71], [0.14, 5.99, 26.41], [-0.14, 2.02, 26.41], [-4.0, 4.01, 25.25]], "relaxed_positions_A": [[-2.0, 6.01, 7.0], [-2.0, 3.73, 6.82], [2.0, 4.29, 6.82], [0.0, 8.01, 8.29], [-0.0, 4.0, 8.29], [-0.02, 6.01, 9.74], [0.01, 2.0, 9.74], [-2.0, 6.01, 11.16], [2.0, 6.01, 11.16], [-2.0, 4.01, 12.57], [2.0, 4.01, 12.57], [0.0, 0.0, 13.99], [0.0, 4.01, 13.99], [0.0, 6.01, 15.41], [0.0, 2.0, 15.41], [-2.0, 6.01, 16.82], [-2.0, 2.0, 16.82], [-2.0, 4.01, 18.24], [2.0, 4.01, 18.24], [0.0, 0.0, 19.65], [0.0, 4.01, 19.66], [0.02, 6.02, 21.07], [-0.02, 2.0, 21.07], [2.0, 2.0, 22.45], [-2.0, 2.0, 22.52], [-2.08, 4.05, 23.9], [2.08, 3.97, 23.9], [0.0, 4.01, 25.04], [-0.01, 8.0, 49.21], [1.89, 4.25, 49.11], [-1.9, 3.74, 49.12], [-2.0, 6.0, 47.84], [2.0, 6.0, 47.69], [0.19, 6.0, 46.34], [-0.19, 2.0, 46.35], [-0.01, 4.0, 45.23], [4.0, 4.0, 45.24], [-2.01, 4.2, 44.11], [2.0, 3.79, 44.11], [2.0, 6.0, 42.74], [-2.01, 6.0, 42.74], [0.2, 2.0, 41.37], [-0.21, 6.0, 41.38], [-0.01, 8.01, 40.25], [-0.0, 4.0, 40.25], [2.0, 4.2, 39.12], [-2.01, 3.79, 39.12], [-2.0, 6.0, 37.75], [2.0, 6.0, 37.75], [0.2, 6.01, 36.38], [-0.21, 2.0, 36.39], [-0.01, 4.0, 35.26], [-0.0, 8.01, 35.26], [-2.01, 4.2, 34.13], [2.0, 3.79, 34.13], [2.0, 6.0, 32.76], [-2.01, 6.0, 32.77], [0.2, 2.0, 31.39], [-0.21, 6.0, 31.4], [-0.0, 8.01, 30.29], [-0.0, 4.0, 30.26], [2.02, 4.23, 29.14], [-2.02, 3.78, 29.15], [-2.0, 6.0, 27.87], [2.0, 6.01, 27.75], [0.14, 6.01, 26.42], [-0.14, 2.0, 26.42], [-4.01, 4.01, 25.23]], "largest_force_eV_per_A": 0.023}, "notes_on_the_results": {"known_limit": "Our DFT code often warns that a k-mesh, which is shifted off Γ, lacks the crystal's symmetry. For 107 bulk crystals with that warning, the HSE06 gaps were within 0.1 eV of VASP's. Its effect on the slabs is untested. ", "warnings": ["AlAs's bare levels, and so the dipole, are those of its partly filled plane, and may be far from a real surface's. So may the line-up, where the crystals hardly bond.", "Cu₂HgGeS₄'s bare levels, and so the dipole, are those of its partly filled plane, and may be far from a real surface's. So may the line-up, where the crystals hardly bond.", "In r²SCAN's narrower gaps the two crystals' bands overlap, so charge that passes between them may make the offsets too small.", "Alone, the slab of AlAs has rearranged, moving an atom of Al by 1.4 Å. Its bare levels are that slab's, and the work is measured against it."]}, "run_times": ["structure search with the learned potential PET-MAD and D3 (68 atoms): 156 s on 16 vCPUs (AMD EPYC).", "r²SCAN+rVV10 potentials and edges of a bulk crystal in our DFT code, 2 runs (2 to 8 atoms): 4 to 6 s each on 16 vCPUs (AMD EPYC).", "HSE06 band edges of a bulk crystal in our DFT code, 2 runs (2 to 8 atoms): 6 to 14 s each on 16 vCPUs (AMD EPYC).", "r²SCAN+rVV10 relaxation of a slab in our DFT code, 5 runs (28 to 68 atoms): 25 to 283 s each on 16 vCPUs (AMD EPYC, Intel Xeon).", "r²SCAN+rVV10 single point of a slab in our DFT code, 5 runs (28 to 68 atoms): 21 to 201 s each on 16 vCPUs (Intel Xeon)."]}